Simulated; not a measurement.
{"formula": "La5Gd3O12", "space_group": "P1", "property": "band gap", "method": {"name": "HSE06, without phonons or spin–orbit coupling", "program": "dft"}, "notes": ["The least direct gap is taken within one spin.", "HSE06's band edges were sought on its k-mesh, at points where the ground state's bands lie at or near their edges, and where its own levels pointed to a narrower gap. So a place that symmetry doesn't fix is usually taken from those bands, and is only rough.", "HSE06 with spin–orbit coupling isn't set up here for magnets.", "Coordinates of k are in the reciprocal axes of the conventional cell.", "The remaining notes are on the crystal's structure and ground state.", "r²SCAN can choose the wrong magnetic order, or give one to a crystal that really has none."], "caution": "The crystal's structure or ground state is in some doubt; see the notes after the results.", "structure": {"cell": {"a": 9.636, "b": 9.663, "c": 9.665, "alpha": 109.42, "beta": 109.34, "gamma": 109.43}, "sites": [["La", "1a", 0, 0, 0], ["La", "1a", 0.0011, 0.5035, 0.5103], ["La", "1a", 0.2249, 0.7523, 0.9771], ["La", "1a", 0.2512, 0.47, 0.2298], ["La", "1a", 0.4983, 0.4943, 0.0012], ["La", "1a", 0.5083, 0.0131, 0.5176], ["La", "1a", 0.7235, 0.7509, 0.4815], ["La", "1a", 0.7535, 0.0331, 0.2878], ["La", "1a", 0.7743, 0.25, 0.0316], ["La", "1a", 0.9771, 0.7293, 0.2574], ["Gd", "1a", 0.0337, 0.2824, 0.7562], ["Gd", "1a", 0.253, 0.9751, 0.7284], ["Gd", "1a", 0.2839, 0.2553, 0.5397], ["Gd", "1a", 0.4691, 0.221, 0.2594], ["Gd", "1a", 0.5277, 0.7785, 0.7553], ["Gd", "1a", 0.7481, 0.531, 0.7828], ["O", "1a", 0.0074, 0.7678, 0.036], ["O", "1a", 0.0354, 0.5123, 0.275], ["O", "1a", 0.038, 0.2647, 0.5016], ["O", "1a", 0.2299, 0.2359, 0.2793], ["O", "1a", 0.2362, 0.9858, 0.4755], ["O", "1a", 0.2543, 0.0233, 0.9809], ["O", "1a", 0.2531, 0.2258, 0.7697], ["O", "1a", 0.2676, 0.5336, 0.0121], ["O", "1a", 0.2748, 0.7352, 0.7477], ["O", "1a", 0.4633, 0.7354, 0.4875], ["O", "1a", 0.4729, 0.9697, 0.2443], ["O", "1a", 0.4844, 0.5283, 0.7579], ["O", "1a", 0.5117, 0.4659, 0.2493], ["O", "1a", 0.5194, 0.0343, 0.7762], ["O", "1a", 0.5408, 0.2814, 0.5357], ["O", "1a", 0.7252, 0.2722, 0.267], ["O", "1a", 0.7308, 0.4627, 0.9826], ["O", "1a", 0.7402, 0.767, 0.2363], ["O", "1a", 0.75, 0.9827, 0.0246], ["O", "1a", 0.7629, 0.7518, 0.7376], ["O", "1a", 0.78, 0.0372, 0.5543], ["O", "1a", 0.9544, 0.4812, 0.7371], ["O", "1a", 0.9855, 0.7556, 0.5299], ["O", "1a", 0.9888, 0.2316, 0.9602]], "relaxed_in": "r²SCAN", "starting_structure": "a guess, made by putting other elements into another crystal's structure, and relaxing or resizing it with learned potentials"}, "values": {"band_gap_eV": 5.08, "gap_type": "between opposite spins", "valence_top_at": "near k = (0.25, −0.25, 0.25)", "conduction_bottom_at": "Γ", "least_direct_gap_eV": 5.15, "least_direct_gap_at": "Γ", "band_gap_with_spin_orbit_eV": null}, "ground_state": {"method": "r²SCAN", "program": "dft", "energy_above_hull_meV_per_atom": 14, "band_gap_eV": 3.96, "magnetic_order": "ferrimagnetic", "kind_of_order_is_decided_in_this_method": false}, "notes_on_the_results": {"notes": ["The valence top is in the majority spin, and the conduction bottom in the other.", "At their nearest, the two edges' k-points lie 0.28 Å⁻¹ apart.", "The remaining notes are on the crystal's structure and ground state.", "The magnetic order is undecided, since the lowest states are too close to rank with confidence.", "The gap depends on the order: in r²SCAN and on the same k-points, another state, with opposed spins and no net moment, has a gap that is 0.06 eV wider."], "on_the_method": {"known_error": "In our tests on crystals other than halides to which it gave 4 to 6 eV, HSE06 missed 14 measured band gaps by 0.4 eV on average, nearly always too narrow, and 28 edges of absorption by as much, either way."}}, "run_times": {"this_property": ["HSE06 single point with band energies (40 atoms, 8 k-points, bands at 6 k-points, spin-polarised): 3.5 min on 32 vCPUs (AMD EPYC)."]}}